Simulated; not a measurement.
{"formula": "Cs2ZnGe2O6", "space_group": "C222_1", "property": "band gap", "method": {"name": "HSE06, without phonons or spin–orbit coupling, but for the values that name the coupling", "program": "dft", "known_error": "In our tests on crystals other than halides to which it gave 4 to 6 eV, HSE06 missed 14 measured band gaps by 0.4 eV on average, nearly always too narrow, and 28 edges of absorption by as much, either way."}, "structure": {"cell": {"a": 6.939, "b": 9.976, "c": 11.096}, "sites": [["Cs", "8c", 0.1163, 0.1722, 0.0787], ["Zn", "4b", 0, 0.8144, 0.25], ["Ge", "8c", 0.1518, 0.4781, 0.8591], ["O", "4a", 0.5261, 0, 0], ["O", "4b", 0, 0.4448, 0.25], ["O", "8c", 0.137, 0.071, 0.6353], ["O", "8c", 0.1804, 0.3082, 0.8327]], "relaxed_in": "r²SCAN", "starting_structure": "a guess, made by putting other elements into another crystal's structure, and relaxing or resizing it with learned potentials"}, "values": {"band_gap_eV": 4.91, "gap_type": "direct", "valence_top_at": "Γ", "conduction_bottom_at": "Γ", "least_direct_gap_eV": 4.91, "band_gap_with_spin_orbit_eV": 4.91}, "ground_state": {"method": "r²SCAN", "program": "dft", "energy_above_hull_meV_per_atom": 0, "band_gap_eV": 3.74, "magnetic_order": "none"}, "notes_on_the_results": {"notes": ["Spin–orbit coupling doesn't change the gap in r²SCAN on this structure, and so is taken not to change HSE06's."]}, "run_times": {"this_property": ["HSE06 single point with band energies (22 atoms, 18 k-points, bands at 4 k-points): 30 s on 16 vCPUs (Intel Xeon).", "r²SCAN+SOC single point with band energies (22 atoms, 24 k-points, with a search for the band edges over many further k-points): 98 s on 16 vCPUs (Intel Xeon).", "Together these used 34 vCPU-minutes.", "Of these, the runs added for a study of the band edges with spin–orbit coupling (methods run: r²SCAN+SOC) used 26 vCPU-minutes.", "A calculation may also rest on runs that weren't added for it."]}}